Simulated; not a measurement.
{"property": "wetting of a surface by a metal: the energies of its first pseudomorphic layers", "metal": "Al", "substrate": "Ag(111)", "series": ["Whole layers on Ag(111), by the metal", "Whole layers of Al, by the substrate"], "slab": "The slab was cut from the bulk crystal, and its lowest 2 atoms are held. Its cell has 8 atoms.", "method": "Plane-wave PAW DFT, with a dipole correction, a 17×17 k-mesh and 0.15 eV of Gaussian smearing, from which the energies are extrapolated to none. r²SCAN+rVV10 (cutoff 450 eV) chose the structures. PBEsol (420 eV), rev-vdW-DF2 (420 eV) and RPBE (420 eV) relaxed those again wherever they give a value, with no wider search. Each of these has its own lattice constant. In the DFT code each final energy had a search for lower electronic states with collinear spins, which doesn't try every magnetic order. There is no spin–orbit, zero-point or thermal term, and no vibrations were calculated. The free atom is in each method's lowest state, which needn't be the real atom's.", "search": "Each layer has one atom in the face's smallest cell. It was relaxed from each deep hollow of the best stack so far. Each method then relaxed the best again from a shifted start with no symmetry, while the other places may be saddles. The buried layer began as the first, with its atom and the substrate's top one swapped. The face's smallest cell allows nothing with a longer period, such as a slightly denser or looser layer, a dislocation, a ripple, or an alloy or antiferromagnetic order within a layer, any of which could lie lower. The clean face is unreconstructed too, which favours wetting where the real one reconstructs.", "definitions": "A layer's energy is the best stack's with it less the best without it, for each atom, over the unstrained bulk metal. If the first is negative, a whole layer is lower than large islands on this bare surface, so the metal wets it in equilibrium. If it's positive, this pseudomorphic layer alone doesn't wet.", "known_errors": "This method missed our own mark against measurements. In r²SCAN+rVV10 the first layer's sign gave the observed growth in 29 of 35 pairs, and wrongly said 'wets' in 1 and 'does not wet' in 5, while guessing that metals alone are wetted gets 29. Most of the latter misses are cobalt's. Real growth needn't be in equilibrium, and no nitride or carbide was among those pairs. On twelve of their own faces, metals' layers, which should be zero, were within 0.04 eV of it (about 1% of their cohesive energies). The smallest cell can hold a layer that isn't stable. Growing a stack layer by layer can miss a lower one. ", "layers'_energies_over_the_bulk_metal_eV": {"layer 1": {"r²SCAN+rVV10": -0.08, "PBEsol": -0.13, "rev-vdW-DF2": -0.09, "RPBE": 0.07}, "layer 2": {"r²SCAN+rVV10": -0.04, "PBEsol": -0.05, "rev-vdW-DF2": -0.05, "RPBE": -0.05}, "layer 3": {"r²SCAN+rVV10": 0.04, "PBEsol": 0.04, "rev-vdW-DF2": 0.03, "RPBE": 0.02}}, "agreement_on_the_sign": {"layer 1": "the methods disagree", "layer 2": "too close to tell, as a value is within 0.04 eV of zero", "layer 3": "too close to tell, as a value is within 0.04 eV of zero"}, "first_layer's_change_of_the_surface_energy_J_per_m2": {"r²SCAN+rVV10": -0.18, "PBEsol": -0.29, "rev-vdW-DF2": -0.21, "RPBE": 0.14}, "first_layer's_binding_against_free_atoms_eV": {"r²SCAN+rVV10": 3.82, "PBEsol": 3.94, "rev-vdW-DF2": 3.44, "RPBE": 3.09}, "first_layer_buried_under_the_substrate's_top_layer_over_lying_on_it_eV": {"r²SCAN+rVV10": 0.03, "PBEsol": -0.07, "rev-vdW-DF2": -0.04, "RPBE": -0.16}, "free_atom's_unpaired_electrons": {"r²SCAN+rVV10": 1.0, "PBEsol": 1.0, "rev-vdW-DF2": 1.0, "RPBE": 1.0}, "bulk_metal_cohesive_energy_eV": {"r²SCAN+rVV10": 3.74, "PBEsol": 3.81, "rev-vdW-DF2": 3.35, "RPBE": 3.16}, "in_r²SCAN+rVV10": {"surface_cell_ang": [[2.883, 0.0], [1.441, 2.497]], "bulk_metal": "fcc, with a = 3.990 Å", "principal_strains_of_the_layers_percent": {"against its own fcc (111)": [2.2, 2.2]}, "clean_slab": {"work_function_eV": 4.48}, "with 1 layer": {"neighbours_beneath_from_the_first_layer_up": ["3 Ag at 2.82 Å, and straight above Ag at a depth of 4.67 Å"], "top_layer's_other_places_over_this_one_eV": {"3 Ag at 2.82 Å, and straight above Ag at a depth of 7.03 Å": 0.0}, "bader_charges_from_the_first_layer_up_e": [0.3], "Hirshfeld_moments_from_the_first_layer_up_muB": [0.0], "work_function_eV": 4.28, "atoms_ang": ["Ag 1.441 0.832 2.000", "Ag 2.883 1.664 4.354", "Ag 0.000 -0.001 6.705", "Ag 1.441 0.831 9.066", "Ag 2.883 1.662 11.425", "Ag 0.000 -0.003 13.784", "Ag 1.441 0.829 16.145", "Ag 2.882 1.661 18.540", "Al 5.765 3.326 20.818"]}, "with 2 layers": {"neighbours_beneath_from_the_first_layer_up": ["1 Ag at 2.75 Å and 2 Ag at 2.76 Å, and straight above Ag at a depth of 4.57 Å", "3 Al at 2.83 Å, and straight above Ag at a depth of 9.23 Å"], "top_layer's_other_places_over_this_one_eV": {"3 Al at 2.82 Å, and straight above Ag at a depth of 4.49 Å": 0.04}, "bader_charges_from_the_first_layer_up_e": [0.4, 0.01], "Hirshfeld_moments_from_the_first_layer_up_muB": [0.0, 0.0], "work_function_eV": 4.13, "atoms_ang": ["Ag 1.441 0.832 2.000", "Ag 2.883 1.664 4.354", "Ag 0.002 0.009 6.708", "Ag 1.445 0.850 9.068", "Ag 2.888 1.690 11.428", "Ag 0.006 0.031 13.789", "Ag 1.448 0.867 16.154", "Ag 2.890 1.701 18.532", "Al 5.773 3.365 20.727", "Al 8.656 5.030 23.020"]}, "with 3 layers": {"neighbours_beneath_from_the_first_layer_up": ["2 Ag at 2.74 Å and 1 Ag at 2.75 Å, and straight above Ag at a depth of 4.55 Å", "3 Al at 2.78 Å, and straight above Ag at a depth of 9.14 Å", "3 Al at 2.81 Å, and straight above Ag at a depth of 6.67 Å"], "top_layer's_other_places_over_this_one_eV": {"3 Al at 2.83 Å, and straight above Al at a depth of 4.53 Å": 0.08}, "bader_charges_from_the_first_layer_up_e": [0.4, 0.01, 0.0], "Hirshfeld_moments_from_the_first_layer_up_muB": [0.0, 0.0, 0.0], "work_function_eV": 4.04, "atoms_ang": ["Ag 1.441 0.832 2.000", "Ag 2.883 1.664 4.354", "Ag -0.008 -0.004 6.709", "Ag 1.427 0.824 9.069", "Ag 2.862 1.652 11.429", "Ag -0.026 -0.015 13.793", "Ag 1.411 0.814 16.153", "Ag 2.850 1.644 18.524", "Al 5.733 3.307 20.706", "Al 8.616 4.971 22.931", "Al 11.499 6.635 25.196"]}, "with the buried layer": {"top_atoms_ang": ["Ag 0.000 0.000 13.789", "Ag 1.442 0.833 16.151", "Al 2.883 1.665 18.356", "Ag 5.766 3.330 20.544"]}}, "run_times": ["r²SCAN+rVV10 relaxation of a bulk metal in the DFT code, 2 runs (1 atoms): 7 to 8 s each on 8 vCPUs (AMD EPYC).", "r²SCAN+rVV10 relaxation of a clean slab (8 atoms): 63 s on 16 vCPUs (AMD EPYC).", "r²SCAN+rVV10 relaxation of whole layers, with the search for lower states, in the DFT code, 8 runs (9 to 11 atoms): 175 to 387 s each on 8 vCPUs (AMD EPYC).", "r²SCAN+rVV10 relaxation of whole layers from a shifted start, with no symmetry, in the DFT code, 4 runs (9 to 11 atoms): 39 to 96 s each on 8 vCPUs (AMD EPYC).", "PBEsol relaxation of a bulk metal in the DFT code, 2 runs (1 atoms): 5 to 8 s each on 8 vCPUs (AMD EPYC).", "PBEsol relaxation of a clean slab (8 atoms): 5 s on 16 vCPUs (AMD EPYC).", "PBEsol relaxation of whole layers, with the search for lower states, in the DFT code, 4 runs (9 to 11 atoms): 92 to 163 s each on 8 vCPUs (AMD EPYC, Intel Xeon).", "PBEsol relaxation of whole layers from a shifted start, with no symmetry, in the DFT code, 4 runs (9 to 11 atoms): 28 to 76 s each on 8 vCPUs (AMD EPYC).", "rev-vdW-DF2 relaxation of a bulk metal in the DFT code, 2 runs (1 atoms): 6 s each on 8 vCPUs (AMD EPYC).", "rev-vdW-DF2 relaxation of a clean slab (8 atoms): 5 s on 16 vCPUs (AMD EPYC).", "rev-vdW-DF2 relaxation of whole layers, with the search for lower states, in the DFT code, 4 runs (9 to 11 atoms): 67 to 88 s each on 8 vCPUs (AMD EPYC).", "rev-vdW-DF2 relaxation of whole layers from a shifted start, with no symmetry, in the DFT code, 4 runs (9 to 11 atoms): 36 to 45 s each on 8 vCPUs (AMD EPYC).", "RPBE relaxation of a bulk metal in the DFT code, 2 runs (1 atoms): 6 to 8 s each on 8 vCPUs (AMD EPYC).", "RPBE relaxation of a clean slab (8 atoms): 5 s on 16 vCPUs (AMD EPYC).", "RPBE relaxation of whole layers, with the search for lower states, in the DFT code, 4 runs (9 to 11 atoms): 86 to 154 s each on 8 vCPUs (AMD EPYC).", "RPBE relaxation of whole layers from a shifted start, with no symmetry, in the DFT code, 4 runs (9 to 11 atoms): 38 to 61 s each on 8 vCPUs (AMD EPYC).", "r²SCAN+rVV10 single point of a clean slab, with the search for lower states, in the DFT code (8 atoms): 64 s on 16 vCPUs (AMD EPYC).", "r²SCAN+rVV10 states of a free atom in the DFT code (1 atoms): 222 s on 8 vCPUs (AMD EPYC).", "PBEsol single point of a clean slab, with the search for lower states, in the DFT code (8 atoms): 34 s on 16 vCPUs (AMD EPYC).", "PBEsol states of a free atom in the DFT code (1 atoms): 65 s on 8 vCPUs (AMD EPYC).", "rev-vdW-DF2 single point of a clean slab, with the search for lower states, in the DFT code (8 atoms): 40 s on 16 vCPUs (AMD EPYC).", "rev-vdW-DF2 states of a free atom in the DFT code (1 atoms): 147 s on 8 vCPUs (AMD EPYC).", "RPBE single point of a clean slab, with the search for lower states, in the DFT code (8 atoms): 42 s on 16 vCPUs (AMD EPYC).", "RPBE states of a free atom in the DFT code (1 atoms): 41 s on 8 vCPUs (AMD EPYC)."]}